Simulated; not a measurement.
{"formula": "BaAu6Sn2", "space_group": "P4/mmm", "property": "orbital make-up of the electronic states", "method": {"name": "r²SCAN, with Löwdin's projections of the states", "program": "our DFT code", "known_error": "In our tests on 61 crystals, our DFT code and VASP agreed within 0.05 eV on a centre and 1 point on a share nine times in ten, but another choice of orbitals often changes a share by 10 to 60% of itself, and typically moves a centre by 0.1 eV, or by 0.3 for an early metal's d and 0.7 for a metal's p."}, "notes": ["Our DFT code projects the states on free atoms' orbitals, made orthogonal by Löwdin's method, and our own script averages over energy, so counts and shares are approximate.", "A shell's centre is the mean energy of the middle 80% of its filled states, over all its element's atoms, and its marks are the means around their 10% and 90% points. Its count includes its share of the bonds, so a formally empty shell has one too.", "Energies are from the Fermi level, and states are counted down to −12 eV, or −17 for Ba 5p, Sn 5s and Sn 5p. A shell may have gaps between its marks, so its centre is a mean and needn't be a level. Weight in a distant band can pull a mark far out, and the centre too.", "Densities of states are of both spins, and are converged to about 5%, except beside narrow peaks and in dips. Those at the Fermi level are averaged over about 0.1 eV, so beside a steep edge they take in its tail.", "The rest of the states lies in shells that aren't named, such as most elements' outer s, or in no orbital, as between the atoms. Most metals' empty p shells aren't projected on, so their neighbours' counts and shares take in part of that weight.", "The empty d shell of Ba is projected on for the shares, and not for the counts.", "The d shell of Ba is wide enough to take in part of the neighbours' states, so its weight at the Fermi level can be too high.", "These states are calculated without spin–orbit coupling, which would split Au 5d, Ba 5p and Sn 5p."], "structure": {"cell": {"a": 4.859, "c": 8.659}, "sites": [["Ba", "1a", 0, 0, 0], ["Au", "1b", 0, 0, 0.5], ["Au", "1d", 0.5, 0.5, 0.5], ["Au", "4i", 0, 0.5, 0.3184], ["Sn", "2h", 0.5, 0.5, 0.1689]], "relaxed_in": "r²SCAN", "starting_structure": "a guess, made by putting other elements into a known structure and scaling its cell"}, "values": {"filled_shells": {"Ba 5p": {"electrons_per_atom": 6.0, "centre_eV": -13.88, "lower_mark_eV": -14.0, "upper_mark_eV": -13.6}, "Au 5d": {"electrons_per_atom": 9.7, "centre_eV": -4.44, "lower_mark_eV": -6.1, "upper_mark_eV": -2.8}, "Sn 5s": {"electrons_per_atom": 1.6, "centre_eV": -7.85, "lower_mark_eV": -9.8, "upper_mark_eV": -2.3}, "Sn 5p": {"electrons_per_atom": 3.2, "centre_eV": -3.32, "lower_mark_eV": -7.1, "upper_mark_eV": -0.7}}, "states_at_the_fermi_level_per_eV_per_atom": 0.26, "mean_states_per_eV_per_atom_in_ranges_from_the_fermi_level": {"−1.5 to 0 eV": 0.35, "−0.3 to 0 eV": 0.28, "0 to 0.3 eV": 0.27, "0 to 1.5 eV": 0.32}, "shares_at_the_fermi_level_percent": {"Sn 5p": 28, "Au 5d": 18, "Ba 5d": 13, "Sn 5s": 6, "the rest": 35}, "states_at_the_fermi_level_per_eV_per_atom_of_its_element": {"Ba 5d": 0.31, "Au 5d": 0.071, "Sn 5s": 0.074, "Sn 5p": 0.33}}, "ground_state": {"method": "r²SCAN", "program": "our DFT code", "energy_above_hull_meV_per_atom": 52, "magnetic_order": "none"}, "notes_on_the_results": {"notes": ["Within 1.5 eV of the Fermi level the density of states, per eV and atom and averaged over about 0.1 eV, is highest (0.45) at −1.35 eV. Within 1.5 eV of the Fermi level it is lowest (0.26) at +0.05 eV."]}, "run_times": {"this_property": ["Our DFT code, r²SCAN single point with density of states, 2 runs (9 atoms, 196 k-points, 1,568-point k-mesh for the density of states): 16 to 19 s each on 16 vCPUs (AMD EPYC).", "Of these, the runs added for the analysis of the shells (methods run: r²SCAN) used 4.3 vCPU-minutes.", "Of these, the runs added for the analysis of the Fermi level (methods run: r²SCAN) used 5.1 vCPU-minutes.", "A calculation may also rest on runs that weren't added for it."]}}